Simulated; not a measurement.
{"formula": "CuAu2F12", "space_group": "C2/c", "property": "magnetic ground state among collinear orders", "method": {"name": "r²SCAN", "program": "dft", "known_error": "On insulators without a U in our tests, it told rightly whether a magnet has a net moment or is an antiferromagnet in 124 of 135, missed measured ordered moments by 0.4 μB on average, and gave an order to 9 of 22 that really have none. Its competing phases and elements may have used any of our builds. Put on one zero, their energies agreed within 0.13 meV per atom in nine of ten, but about one magnetic run in fifty ended in another state."}, "notes": ["The moments are spins alone, and a site's is that within a sphere whose radius is about 0.4 of its atom's shortest bond.", "A label such as F2 counts that element's sites, in the structure's order.", "The values with spin–orbit coupling rest on a further run, with no atom moved and the spins started along c. All the others leave it out."], "caution": "Some of these results are doubtful; see the notes after them.", "values": {"magnetic_order": "ferromagnetic", "kind_of_order_is_decided_in_this_method": false, "net_moment_μB_per_formula_unit": 1.0, "magnetisation_T": 0.061, "site_moments_μB": {"Cu": 0.79, "F2": 0.04, "F4": 0.05}, "with_spin_orbit": {"sizes_of_spin_moments_μB": {"Cu": 0.78}, "net_spin_moment_μB_per_formula_unit": 1.0}, "without_it_on_the_same_k_points": {"sizes_of_spin_moments_μB": {"Cu": 0.79}, "net_spin_moment_μB_per_formula_unit": 1.0}, "list_of_orders": [{"order": "spins opposed in none of the Cu–Cu pairs at 5.56 Å and half at 5.73 Å", "energy_meV_per_magnetic_atom": -0.1}, {"order": "spins opposed in none of the Cu–Cu pairs at 5.56 Å and all at 5.73 Å", "energy_meV_per_magnetic_atom": -0.1}, {"order": "spins opposed in all of the Cu–Cu pairs at 5.56 Å and none at 5.73 Å", "energy_meV_per_magnetic_atom": -0.1}, {"order": "spins opposed in half of the Cu–Cu pairs at 5.56 Å and half at 5.73 Å", "energy_meV_per_magnetic_atom": -0.1}, {"order": "parallel spins", "energy_meV_per_magnetic_atom": 0}]}, "structure": {"cell": {"a": 10.292, "b": 8.379, "c": 9.807, "beta": 114.7}, "sites": [["Cu", "4e", 0, 0.177, 0.25], ["Au", "8f", 0.2496, -0.0015, 0.6262], ["F", "8f", 0.1289, 0.1576, 0.4859], ["F", "8f", 0.122, -0.0074, 0.7304], ["F", "8f", 0.1333, 0.3432, 0.7385], ["F", "8f", 0.1287, 0.3356, 0.2359], ["F", "8f", 0.1337, 0.1594, 0.9964], ["F", "8f", 0.1291, 0.4947, 0.4734]], "relaxed_in": "r²SCAN", "starting_structure": "a guess, made by putting other elements into another crystal's structure, and relaxing or resizing it with learned potentials"}, "ground_state": {"method": "r²SCAN", "program": "dft", "energy_above_hull_meV_per_atom": 0}, "notes_on_the_results": {"notes": ["By their coarse meshes of k-points, the list's energies can be several meV off.", "The lowest orders that were compared lie within 1 meV per magnetic atom of each other, so in this method the crystal would order only below about 10 K, if at all, unless other pairs of spins couple more strongly.", "The magnetic order is undecided, since the lowest states are too close to rank with confidence. One of them has opposed spins and no net moment, and the values are for another.", "No state is clearly lower than this one, of those found from 11 collinear starts. The list's distances and energies, per Cu, are from rougher runs with fewer k-points, on the structure relaxed from parallel spins. With the full k-points, and relaxed only where that promised a gain, the best other state lies 0.1 meV per Cu lower. That is so slight that parallel spins are shown by convention. The gap depends on the order: in r²SCAN and on the same k-points, another state, with opposed spins and no net moment, has a gap that is 0.09 eV wider. The list leaves out further states, from 0.0 up.", "Without a U, the gap in r²SCAN of a compound with moments on an open d shell can be several times too narrow."]}}